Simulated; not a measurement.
{"formula": "RaMgPH", "space_group": "P3m1", "property": "Bader charges", "method": {"name": "r²SCAN, with Bader's analysis of the density", "program": "our DFT code", "known_error": "In our tests on over 100 crystals, our DFT code's and VASP's mean charges of an element differed by 0.01 e in the median, and by about 0.3 e at most, in perchlorates, where our DFT code's match a calculation with all the electrons."}, "notes": ["A Bader charge is not an oxidation state: in a salt it's usually smaller, and in an alloy it also counts how the atoms share the space.", "Our own script averages the atoms' charges, and gives any maximum of the density on a bond between two like atoms of a non-metal or metalloid to those atoms.", "The values leave out spin–orbit coupling.", "The remaining notes are on the crystal's structure and ground state.", "Nearly all the compounds of Ra from which the hull is built are copies of like elements' compounds, so a missing competing phase is likelier than usual.", "The gap in r²SCAN is typically 20 to 30% too narrow, by our tests."], "structure": {"cell": {"a": 4.468, "c": 5.3}, "sites": [["Ra", "1a", 0, 0, 0], ["Mg", "1b", "1/3", "2/3", 0.471], ["P", "1c", "2/3", "1/3", 0.5482], ["H", "1b", "1/3", "2/3", 0.112]], "relaxed_in": "r²SCAN", "starting_structure": "a guess, made by putting other elements into another crystal's structure, with its cell estimated from like compounds, by learned potentials and a fit to DFT's volumes"}, "values": {"mean_charges_e": {"Ra": 1.4, "Mg": 1.58, "P": -2.18, "H": -0.8}, "mean_basin_volumes_Å3": {"Ra": 30.9, "Mg": 7.0, "P": 42.4, "H": 11.4}}, "ground_state": {"method": "r²SCAN", "program": "our DFT code", "energy_above_hull_meV_per_atom": 0, "magnetic_order": "none"}, "run_times": {"this_property": ["Our DFT code, r²SCAN single point with Bader charges (4 atoms, 525 k-points): 7 s on 4 vCPUs (Intel Xeon)."]}}